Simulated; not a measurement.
{"property": "segregation of a dopant, solute or vacancy to a planar fault", "host": "BN", "host_structure": "zinc-blende", "fault": "intrinsic stacking fault on (1 1 1)", "guest": "interstitial He, neutral", "series": ["Interstitials at the intrinsic stacking fault on (1 1 1) in zinc-blende BN"], "definition": "A segregation energy is that of the cell with the guest at a site, less that with it at the reference, 9.7 Å from the fault's middle. A negative one means that the fault binds the guest. The record is for this charge alone, which needn't be the stable one.", "method": "r²SCAN, with plane waves and PAW, in a fixed periodic cell of 264 sites, in which the faults lie 23 Å apart and the guest 8.8 Å from its images. The learned potential PET-MAD, which knows no charge, relaxed 45 starts, in the empty spheres and bonds near the fault and far from it. r²SCAN relaxed every atom from 7 starts, among them the potential's lowest forms, shaken and without symmetry. The plane waves faded out smoothly about a cutoff of 510 eV, with Gaussian smearing of 0.01 eV, and energies are taken to zero width. The k-mesh was 3×3×1, shifted off Γ. The DFT code's search for lower electronic states ran on each final structure, and included magnetic ones. HSE06 and PBEsol repeated the main sites as single points on r²SCAN's structures, at 480 and 480 eV. The structures were scaled by 0.999 for PBEsol, which brings the pure host to that functional's own volume. There is no spin–orbit coupling, and no vibration or temperature. Neighbours are listed out to 1.91 Å, or to 1.22 times the nearest one's distance if that is more.", "known_errors": "No segregation energy has been checked against a measurement. Wider or longer cells moved ten guests' energies by 0.003 eV (3%) on average, and at most by 0.019. A search with about three times the starts, and harder shakes, changed one of 32 cases drawn at random by over 0.01 eV: an interstitial H, by 0.08. None of those guests had a lone pair.", "segregation_energy_on_the_lowest_site_found_in_the_fault's_own_layers_eV": {"r2SCAN": -0.759, "HSE06": -0.742, "PBEsol": -0.72}, "agreement": "The methods agree on the sign. They span 0.039, or 5% of their mean size.", "sites": [{"height_ang": 0.94, "segregation_energy_eV": {"r2SCAN": -0.735}, "r2SCAN": {"neighbours_ang": "3 B at 1.673, 3 N at 1.776, 3 N at 1.931", "bader_charge_e": -0.08, "gap_on_a_mesh_that_misses_the_band_edges_eV": 5.33}}, {"height_ang": -1.16, "segregation_energy_eV": {"r2SCAN": -0.759, "HSE06": -0.742, "PBEsol": -0.72}, "r2SCAN": {"neighbours_ang": "3 B at 1.673, 3 N at 1.776, 3 N at 1.929", "bader_charge_e": -0.08, "gap_on_a_mesh_that_misses_the_band_edges_eV": 5.32}}, {"height_ang": -3.41, "segregation_energy_eV": {"r2SCAN": 0.008}, "r2SCAN": {"neighbours_ang": "3 B at 1.621, 1 B at 1.628, 6 N at 1.848", "bader_charge_e": -0.09, "gap_on_a_mesh_that_misses_the_band_edges_eV": 5.3}}, {"height_ang": -9.66, "role": "the reference", "stands_at_eV": 0.0, "r2SCAN": {"neighbours_ang": "4 B at 1.621, 6 N at 1.848", "bader_charge_e": -0.09, "gap_on_a_mesh_that_misses_the_band_edges_eV": 5.3}}, {"height_ang": -11.22, "segregation_energy_eV": {"r2SCAN": 1.301}, "r2SCAN": {"neighbours_ang": "4 N at 1.645, 6 B at 1.851", "bader_charge_e": -0.1, "gap_on_a_mesh_that_misses_the_band_edges_eV": 5.31}}], "relaxation_volume_at_the_reference_from_the_cell's_pressure_r2SCAN_ang3": 4.1, "clean_fault_r2SCAN": {"energy_mJ_per_m2": 208, "expansion_along_the_normal_ang": 0.037, "volume_for_each_site_ang3": 5.89}, "perfect_crystal_r2SCAN": {"space_group": "F-43m (216)", "unstrained_cell_to_which_the_indices_refer": {"a_ang": 3.61, "b_ang": 3.61, "c_ang": 3.61, "alpha": 90.0, "beta": 90.0, "gamma": 90.0}, "bulk_modulus_at_fixed_shape_and_sites_GPa": 391, "unstrained_gap_eV": 5.0}, "structures_r2SCAN": {"about": "The atoms are those nearest the guest, in Å from it, with z along the fault's normal.", "cell_ang": [[7.657, -4.421, 0.0], [0.0, 8.842, 0.0], [0.0, 0.0, 22.962]], "at_a_height_of_-1.16_ang": ["He 0.000 0.000 0.000", "B 1.318 0.761 -0.695", "B 0.000 -1.522 -0.695", "B -1.318 0.761 -0.695", "N 1.317 0.760 0.918", "N 0.000 -1.521 0.918", "N -1.317 0.760 0.918", "N -1.296 -0.748 -1.218", "N 1.296 -0.748 -1.218", "N 0.000 1.496 -1.218", "B -1.291 -0.745 1.438", "B 1.291 -0.745 1.438", "B 0.000 1.491 1.438"], "at_the_reference": ["He 0.000 0.000 0.000", "B 1.323 0.764 -0.542", "B 0.000 -1.527 -0.542", "B -1.323 0.764 -0.542", "B 0.000 0.000 1.622", "N 1.306 0.754 1.067", "N 0.000 -1.508 1.067", "N -1.306 0.754 1.067", "N -1.305 -0.754 -1.069", "N 0.000 1.507 -1.069", "N 1.305 -0.754 -1.069"]}, "run_times": ["r²SCAN relaxation of the perfect crystal, in the DFT code (2 atoms): 6 s on 8 vCPUs (AMD EPYC).", "r²SCAN relaxation of a fault, with single points of it and of the perfect crystal, in the DFT code (22 atoms): 34 s on 16 vCPUs (AMD EPYC).", "a search of a guest's sites and forms on the learned potential PET-MAD (264 atoms): 467 s on 16 vCPUs (AMD EPYC).", "r²SCAN runs of the wide cell without a guest, in the DFT code, 2 runs (264 atoms): 10 to 66 s each on 16 vCPUs (AMD EPYC).", "r²SCAN relaxation and single point of a guest at one site, in the DFT code, 7 runs (265 atoms): 185 to 253 s each on 16 vCPUs (AMD EPYC).", "HSE06 single points on r²SCAN's structures, in the DFT code (265 atoms): 1,683 s on 32 vCPUs (AMD EPYC 9755).", "PBEsol search for the perfect crystal's volume, in the DFT code (2 atoms): 4 s on 8 vCPUs (AMD EPYC).", "PBEsol single points on r²SCAN's structures, in the DFT code, 2 runs (265 atoms): 159 to 167 s each on 16 vCPUs (AMD EPYC 9755)."]}